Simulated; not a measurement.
{"formula": "K2LiAsO4", "space_group": "C2/m", "property": "Bader charges", "method": {"name": "r²SCAN, with Bader's analysis of the density", "program": "our DFT code", "known_error": "In our tests on over 100 crystals, our DFT code's and VASP's mean charges of an element differed by 0.01 e in the median, and by about 0.3 e at most, in perchlorates, where our DFT code's match a calculation with all the electrons."}, "notes": ["A Bader charge is not an oxidation state: in a salt it's usually smaller, and in an alloy it also counts how the atoms share the space.", "Our own script averages the atoms' charges, and gives any maximum of the density on a bond between two like atoms of a non-metal or metalloid to those atoms.", "The remaining notes are on the crystal's structure and ground state.", "The gap in r²SCAN is typically 20 to 30% too narrow, by our tests."], "values": {"mean_charges_e": {"K": 0.86, "Li": 0.9, "As": 2.77, "O": -1.34}, "mean_basin_volumes_Å3": {"K": 19.2, "Li": 3.1, "As": 7.8, "O": 17.6}}, "structure": {"cell": {"a": 8.319, "b": 7.664, "c": 7.507, "beta": 90.37}, "sites": [["K", "4g", 0, 0.2174, 0], ["K", "4i", 0.2934, 0, 0.3182], ["Li", "4h", 0, 0.1826, 0.5], ["As", "4i", 0.2883, 0, 0.7417], ["O", "4i", 0.103, 0, 0.6466], ["O", "4i", 0.2719, 0, 0.9666], ["O", "8j", 0.1104, 0.3199, 0.3245]], "relaxed_in": "r²SCAN", "starting_structure": "a guess, made by putting other elements into another crystal's structure, and relaxing or resizing it with learned potentials"}, "ground_state": {"method": "r²SCAN", "program": "our DFT code", "energy_above_hull_meV_per_atom": 0, "magnetic_order": "none"}, "run_times": {"this_property": ["Our DFT code, r²SCAN single point with Bader charges (16 atoms, 150 k-points): 32 s on 4 vCPUs (Intel Xeon)."]}}